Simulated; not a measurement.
{"subject": "Diffusion of Ta along the Σ9 (114)[1-10] symmetric tilt boundary of Mo (bcc)", "series": ["Solutes and the host's own atoms diffusing along the Σ9 (114)[1-10] symmetric tilt boundary of Mo (bcc), in which the moving element changes", "Diffusion of Ta along grain boundaries of Mo (bcc), in which the boundary changes", "Diffusion of Ta along the Σ9 (114)[1-10] symmetric tilt boundary of metals, in which the host changes"], "method": "Plane-wave PAW r²SCAN, at a cutoff of 450 eV, with no spin–orbit coupling, zero-point energy, tunnelling or entropy. The periodic cell has 144 sites and one defect, 8.9 Å from its images. Its size is fixed, as are the atoms at its second boundary, 13.6 Å away. The perfect crystal's cell has 128 sites, and meshes that are about as dense. A learned potential proposed the defect's forms and the hops between them, some of several atoms at once, within about 4.5 Å of the boundary. An optimiser of ours then relaxed on r²SCAN's forces the forms that might be lowest, and the forms and saddles of the lowest routes, aiming at 0.03 eV/Å, on 5 k-points and with a Gaussian smearing of 0.25 eV. Those runs had no spin. It passed by those of the host's hops that the potential, corrected by the case's DFT results, put about 0.3 eV or more under their route's top. Hops in which atoms pass from site to site in a ring round the cell were left out. Each relaxed hop was traced from end to end, in steps that move no atom by more than about 1 Å, so a short one may have no points but its ends and its top. No frequencies were calculated. Each energy is a single point on 24 k-points, with a search for lower electronic states, extrapolated from a smearing of 0.15 eV. There the program solves a few k-points and interpolates to the rest, and the search's trials take a coarser mesh. The other methods are such single points on r²SCAN's deciding structures, on 24 k-points, scaled to their own volume of Mo: PBEsol (300 eV, lengths × 0.9932) and RPBE (300 eV, lengths × 1.008). Lengths, charges and moments are r²SCAN's. A route is a chain of hops that carries Ta on without end, at least partly along the named direction, and its migration barrier is its highest point over that defect's lowest form. A guest and its vacancy or extra atom travel together, within about half the cell's width, so routes on which they part are left out. Each activation energy counts from the lowest state in its own cell, so where the boundary binds the mover it can have a higher one than the crystal and still carry more. An activation energy adds the cost of forming that defect from the lowest state of Ta in the same cell, with the host's atoms taken from or given to the perfect crystal.", "known_errors": "In random cases without a gap, a second search, twice as hard and on another potential, changed the easiest direction's value by 0.03 eV on average (2% of the mean value), and by over 0.1 eV in 4 of 32, and the other direction's by 0.02 eV on average (1% of the mean value), and by over 0.1 eV in 3 of 32. In tests, mostly of metals' grain boundaries, a new search in a cell of about twice the area changed the easiest direction's value by 0.15 eV on average (8% of the mean value), and by over 0.1 eV in 7 of 12, and the other direction's by 0.13 eV on average (6% of the mean value), and by over 0.1 eV in 3 of 11. One ordered boundary or interface at 0 K isn't a real one, which is more disordered and has many routes.", "lab_check": "This sort missed its lab check, of activation energies in metals. Differences between guests in one metal were off by 0.41 eV, or 148% of their measured size. Differences between metals' self-diffusion were off by 0.50 eV, or 54% of their measured size. Most guests' measurements are of the triple product, which includes segregation, and were compared with the route's top over the guest in the perfect crystal. The median of three of our higher-energy boundaries stood for a polycrystal. Each was taken in its easiest direction, though a real polycrystal needs the harder ones too.", "clean_boundary": {"method": "r²SCAN", "crystal": "bcc", "sigma": 9, "disorientation_deg": 38.94, "energy_J_m2": 2.092, "excess_volume_A": 0.28, "work_of_separation_J_m2": 4.62, "roomiest_hole_radius_A": 2.16, "roomiest_hole_radius_in_the_bulk_A": 1.76, "repeat_in_coincidence_cells": 1, "found_by": "A search of 4,079 trials on interatomic potentials, ranked by the learned PET-MAD, varied the grains' slide, the boundary's number of atoms and its repeat, at the crystal's composition. r²SCAN relaxed the lowest candidates, and this is the lowest of those that ended soundly, or the simplest that ties with it."}, "doubts": ["Some of these results are doubtful; see the notes after them."], "in_the_perfect_crystal": [{"defect": "Ta on a site", "searched": {"PET-MAD": {"starts": 5, "forms": 1}, "r²SCAN": {"forms": 1}}, "forms": [{"form": "A", "Ta": {"neighbours_A": {"Mo": [2.75, 2.75, 2.75, 2.75, 2.75, 2.75, 2.75, 2.75, 3.15, 3.15, 3.15, 3.15, 3.15, 3.16]}, "next_atom_beyond_those_A": 4.46, "Voronoi_volume_A3": 15.9, "from_the_nearest_Mo_site_A": 0.0, "Bader_charge_e": 0.61}, "over_the_lowest_form_eV": {"r²SCAN": 0.0}}], "lowest_form_over_the_lowest_state_of_Ta_here_eV": {"r²SCAN": 0.0, "PBEsol": 0.0, "RPBE": 0.0}}, {"defect": "Ta in place of Mo, with one Mo vacancy", "searched": {"PET-MAD": {"starts": 25, "forms": 6, "paths": 16}, "r²SCAN": {"forms": 5, "paths": 3, "further_tops_looked_at": 1}}, "forms": [{"form": "A", "Ta": {"neighbours_A": {"Mo": [2.75, 2.75, 2.75, 2.75, 2.75, 2.75, 2.76, 2.77, 3.15, 3.15, 3.15, 3.15, 3.16, 3.16]}, "next_atom_beyond_those_A": 4.46, "Voronoi_volume_A3": 16.0, "from_the_nearest_Mo_site_A": 0.0, "Bader_charge_e": 0.61}, "emptiest_Mo_site_before_it_was_emptied": {"neighbours_A": {"Mo": [2.73, 2.73, 2.73, 2.73, 2.73, 2.73, 2.73, 2.73, 3.15, 3.15, 3.15, 3.15, 3.15, 3.15]}, "next_atom_beyond_those_A": 4.46, "Voronoi_volume_A3": 15.6}, "nearest_atom_to_that_site_now_A": 2.7, "Ta_to_that_A": 5.22, "over_the_lowest_form_eV": {"r²SCAN": 0.0}}, {"form": "B", "Ta": {"neighbours_A": {"Mo": [2.75, 2.75, 2.75, 2.75, 2.75, 2.75, 2.76, 2.76, 3.15, 3.15, 3.15, 3.15, 3.16, 3.16]}, "next_atom_beyond_those_A": 4.45, "Voronoi_volume_A3": 15.9, "from_the_nearest_Mo_site_A": 0.01, "Bader_charge_e": 0.62}, "emptiest_Mo_site_before_it_was_emptied": {"neighbours_A": {"Mo": [2.73, 2.73, 2.73, 2.73, 2.73, 2.73, 2.73, 2.73, 3.15, 3.15, 3.15, 3.15, 3.15, 3.15]}, "next_atom_beyond_those_A": 4.46, "Voronoi_volume_A3": 15.6}, "nearest_atom_to_that_site_now_A": 2.7, "Ta_to_that_A": 4.44, "over_the_lowest_form_eV": {"r²SCAN": 0.01}}, {"form": "C", "Ta": {"neighbours_A": {"Mo": [2.75, 2.75, 2.75, 2.75, 2.75, 2.75, 2.76, 2.76, 3.15, 3.15, 3.15, 3.16, 3.16, 3.16]}, "next_atom_beyond_those_A": 4.45, "Voronoi_volume_A3": 16.0, "from_the_nearest_Mo_site_A": 0.01, "Bader_charge_e": 0.61}, "emptiest_Mo_site_before_it_was_emptied": {"neighbours_A": {"Mo": [2.73, 2.73, 2.73, 2.73, 2.73, 2.73, 2.73, 2.73, 3.15, 3.15, 3.15, 3.15, 3.15, 3.15]}, "next_atom_beyond_those_A": 4.46, "Voronoi_volume_A3": 15.6}, "nearest_atom_to_that_site_now_A": 2.68, "Ta_to_that_A": 5.45, "over_the_lowest_form_eV": {"r²SCAN": 0.05}}, {"form": "D", "Ta": {"neighbours_A": {"Mo": [2.73, 2.73, 2.73, 2.76, 2.77, 2.77, 2.82, 3.1, 3.1, 3.1, 3.19, 3.19, 3.19]}, "next_atom_beyond_those_A": 4.37, "Voronoi_volume_A3": 17.7, "from_the_nearest_Mo_site_A": 0.08, "Bader_charge_e": 0.65}, "emptiest_Mo_site_before_it_was_emptied": {"neighbours_A": {"Mo": [2.73, 2.73, 2.73, 2.73, 2.73, 2.73, 2.73, 2.73, 3.15, 3.15, 3.15, 3.15, 3.15, 3.15]}, "next_atom_beyond_those_A": 4.46, "Voronoi_volume_A3": 15.6}, "nearest_atom_to_that_site_now_A": 2.65, "Ta_to_that_A": 2.65, "over_the_lowest_form_eV": {"r²SCAN": 0.06}}], "lowest_form_over_the_lowest_state_of_Ta_here_eV": {"r²SCAN": 3.06, "PBEsol": 2.98, "RPBE": 2.76}, "main_hops": [{"hop": 1, "between_forms": ["D", "D"], "atoms_that_move_A": [["Ta", 2.56]], "Ta_at_the_top": {"neighbours_A": {"Mo": [2.7, 2.7, 2.7, 2.7, 2.7, 2.7]}, "next_atom_beyond_those_A": 3.39, "Voronoi_volume_A3": 19.8, "Bader_charge_e": 0.66}, "top_over_its_two_ends_eV": {"r²SCAN": [1.34, 1.34]}, "top_over_the_lowest_form_eV": {"r²SCAN": 1.4}}, {"hop": 2, "between_forms": ["B", "D"], "atoms_that_move_A": [["Mo", 2.68]], "Mo_at_the_top": {"neighbours_A": {"Mo": [2.65, 2.66, 2.66, 2.7, 2.71, 2.71]}, "next_atom_beyond_those_A": 3.19, "Voronoi_volume_A3": 19.3, "Bader_charge_e": 0.11}, "top_over_its_two_ends_eV": {"r²SCAN": [1.41, 1.37]}, "top_over_the_lowest_form_eV": {"r²SCAN": 1.42}}], "lowest_route_in_any_direction": {"hops_in_a_repeat": 7, "repeat_A": 2.74, "highest_hop": 2, "migration_barrier_eV": {"r²SCAN": 1.42, "PBEsol": 1.32, "RPBE": 1.26}}}, {"defect": "Ta as an interstitial, or on a site beside an interstitial Mo atom", "not_calculated": "The learned potential put this defect's forms, and any routes that it found, over 1 eV above another's."}], "at_the_boundary": [{"defect": "Ta on a site", "searched": {"PET-MAD": {"starts": 28, "forms": 12}, "r²SCAN": {"forms": 1}}, "forms": [{"form": "A", "Ta": {"height_A": 0.13, "neighbours_A": {"Mo": [2.72, 2.95, 3.02, 3.02, 3.05, 3.07, 3.08, 3.08, 3.08, 3.15, 3.15, 3.31, 3.32, 3.34, 3.34, 3.57, 3.64]}, "next_atom_beyond_those_A": 4.46, "Voronoi_volume_A3": 19.7, "from_the_nearest_Mo_site_A": 0.18, "Bader_charge_e": 0.84}, "over_the_lowest_form_eV": {"r²SCAN": 0.0}}], "lowest_form_over_the_lowest_state_of_Ta_here_eV": {"r²SCAN": 0.0, "PBEsol": 0.0, "RPBE": 0.0}}, {"defect": "Ta in place of Mo, with one Mo vacancy", "searched": {"PET-MAD": {"starts": 284, "forms": 282, "paths": 380}, "r²SCAN": {"forms": 18, "paths": 12, "further_tops_looked_at": 8}}, "forms": [{"form": "A", "Ta": {"height_A": 0.11, "neighbours_A": {"Mo": [3.0, 3.03, 3.03, 3.05, 3.06, 3.09, 3.09, 3.1, 3.11, 3.17, 3.17, 3.18, 3.23, 3.23, 3.61, 3.66]}, "next_atom_beyond_those_A": 4.29, "Voronoi_volume_A3": 20.8, "from_the_nearest_Mo_site_A": 0.23, "Bader_charge_e": 0.8}, "emptiest_Mo_site_before_it_was_emptied": {"height_A": 0.08, "neighbours_A": {"Mo": [2.55, 2.6, 2.64, 2.67, 2.67, 2.67, 2.67, 2.96, 2.97, 3.07, 3.07]}, "next_atom_beyond_those_A": 4.21, "Voronoi_volume_A3": 15.1}, "nearest_atom_to_that_site_now_A": 2.19, "Ta_to_that_A": 2.5, "over_the_lowest_form_eV": {"r²SCAN": 0.0}}, {"form": "B", "Ta": {"height_A": 1.35, "neighbours_A": {"Mo": [2.64, 2.64, 2.69, 2.71, 2.75, 2.78, 2.85, 3.02, 3.14, 3.21, 3.25, 3.36]}, "next_atom_beyond_those_A": 4.03, "Voronoi_volume_A3": 17.3, "from_the_nearest_Mo_site_A": 0.19, "Bader_charge_e": 0.48}, "emptiest_Mo_site_before_it_was_emptied": {"height_A": 0.08, "neighbours_A": {"Mo": [2.55, 2.6, 2.64, 2.67, 2.67, 2.67, 2.67, 2.96, 2.97, 3.07, 3.07]}, "next_atom_beyond_those_A": 4.21, "Voronoi_volume_A3": 15.1}, "nearest_atom_to_that_site_now_A": 2.16, "Ta_to_that_A": 2.48, "over_the_lowest_form_eV": {"r²SCAN": 0.9}}, {"form": "C", "Ta": {"height_A": 0.31, "neighbours_A": {"Mo": [2.56, 2.58, 2.67, 2.72, 2.76, 2.77, 2.93, 2.97, 3.08, 3.09, 3.2]}, "next_atom_beyond_those_A": 3.81, "Voronoi_volume_A3": 16.7, "from_the_nearest_Mo_site_A": 0.33, "Bader_charge_e": 0.4}, "emptiest_Mo_site_before_it_was_emptied": {"height_A": 1.47, "neighbours_A": {"Mo": [2.63, 2.64, 2.67, 2.67, 2.68, 2.68, 2.73, 2.85, 3.07, 3.17, 3.17, 3.29, 3.29]}, "next_atom_beyond_those_A": 4.32, "Voronoi_volume_A3": 15.7}, "nearest_atom_to_that_site_now_A": 1.66, "Ta_to_that_A": 2.36, "host_atoms_well_off_their_sites": 1, "over_the_lowest_form_eV": {"r²SCAN": 1.1}}, {"form": "D", "Ta": {"height_A": 0.11, "neighbours_A": {"Mo": [2.57, 2.58, 2.68, 2.7, 2.73, 2.73, 2.82, 2.96, 2.99, 3.0, 3.02]}, "next_atom_beyond_those_A": 4.2, "Voronoi_volume_A3": 15.6, "from_the_nearest_Mo_site_A": 0.1, "Bader_charge_e": 0.31}, "emptiest_Mo_site_before_it_was_emptied": {"height_A": 0.08, "neighbours_A": {"Mo": [2.55, 2.6, 2.64, 2.67, 2.67, 2.67, 2.67, 2.96, 2.97, 3.07, 3.07]}, "next_atom_beyond_those_A": 4.21, "Voronoi_volume_A3": 15.1}, "nearest_atom_to_that_site_now_A": 2.25, "Ta_to_that_A": 5.13, "over_the_lowest_form_eV": {"r²SCAN": 1.1}}, {"form": "E", "Ta": {"height_A": 0.13, "neighbours_A": {"Mo": [2.61, 2.63, 2.69, 2.69, 2.71, 2.71, 2.76, 2.92, 2.97, 2.98, 2.98]}, "next_atom_beyond_those_A": 4.23, "Voronoi_volume_A3": 15.5, "from_the_nearest_Mo_site_A": 0.05, "Bader_charge_e": 0.3}, "emptiest_Mo_site_before_it_was_emptied": {"height_A": 1.47, "neighbours_A": {"Mo": [2.63, 2.64, 2.67, 2.67, 2.68, 2.68, 2.73, 2.85, 3.07, 3.17, 3.17, 3.29, 3.29]}, "next_atom_beyond_those_A": 4.32, "Voronoi_volume_A3": 15.7}, "nearest_atom_to_that_site_now_A": 1.65, "Ta_to_that_A": 6.29, "host_atoms_well_off_their_sites": 1, "over_the_lowest_form_eV": {"r²SCAN": 1.19}}, {"form": "F", "Ta": {"height_A": 0.14, "neighbours_A": {"Mo": [2.56, 2.63, 2.68, 2.68, 2.73, 2.73, 2.76, 2.9, 3.01, 3.02, 3.03]}, "next_atom_beyond_those_A": 4.18, "Voronoi_volume_A3": 15.5, "from_the_nearest_Mo_site_A": 0.1, "Bader_charge_e": 0.31}, "emptiest_Mo_site_before_it_was_emptied": {"height_A": 1.47, "neighbours_A": {"Mo": [2.63, 2.64, 2.67, 2.67, 2.68, 2.68, 2.73, 2.85, 3.07, 3.17, 3.17, 3.29, 3.29]}, "next_atom_beyond_those_A": 4.32, "Voronoi_volume_A3": 15.7}, "nearest_atom_to_that_site_now_A": 2.38, "Ta_to_that_A": 4.35, "over_the_lowest_form_eV": {"r²SCAN": 1.36}}], "lowest_form_over_the_lowest_state_of_Ta_here_eV": {"r²SCAN": 1.54, "PBEsol": 1.51, "RPBE": 1.45}, "main_hops": [{"hop": 1, "between_forms": ["B", "C"], "atoms_that_move_A": [["Ta", 2.17], ["Mo", 1.24]], "Ta_at_the_top": {"height_A": 0.81, "neighbours_A": {"Mo": [2.45, 2.55, 2.67, 2.75, 2.79, 3.05]}, "next_atom_beyond_those_A": 3.17, "Voronoi_volume_A3": 18.4, "Bader_charge_e": 0.39}, "top_over_its_two_ends_eV": {"r²SCAN": [1.02, 0.82]}, "top_over_the_lowest_form_eV": {"r²SCAN": 1.92}}, {"hop": 2, "between_forms": ["one that isn't listed", "one that isn't listed"], "atoms_that_move_A": [["Mo", 2.37]], "Mo_at_the_top": {"height_A": 0.8, "neighbours_A": {"Mo": [2.39, 2.48, 2.61, 2.64, 2.85, 3.01]}, "next_atom_beyond_those_A": 3.19, "Voronoi_volume_A3": 17.8, "Bader_charge_e": -0.09}, "top_over_the_lowest_form_eV": {"r²SCAN": 2.11}}, {"hop": 3, "between_forms": ["D", "F"], "atoms_that_move_A": [["Mo", 2.32]], "Mo_at_the_top": {"height_A": 0.82, "neighbours_A": {"Mo": [2.39, 2.48, 2.62, 2.66, 2.82, 3.0]}, "next_atom_beyond_those_A": 3.17, "Voronoi_volume_A3": 17.7, "Bader_charge_e": -0.1}, "top_over_its_two_ends_eV": {"r²SCAN": [1.02, 0.76]}, "top_over_the_lowest_form_eV": {"r²SCAN": 2.12}}, {"hop": 4, "between_forms": ["D", "E"], "atoms_that_move_A": [["Mo", 2.36], ["Mo", 1.27]], "Mo_at_the_top": {"height_A": 0.83, "neighbours_A": {"Mo": [2.4, 2.48, 2.61, 2.66, 2.85, 3.01]}, "next_atom_beyond_those_A": 3.16, "Voronoi_volume_A3": 17.8, "Bader_charge_e": -0.1}, "top_over_its_two_ends_eV": {"r²SCAN": [1.08, 0.99]}, "top_over_the_lowest_form_eV": {"r²SCAN": 2.18}}], "lowest_route_along_[1-10]": {"hops_in_a_repeat": 16, "repeat_A": {"[1-10]": 4.46, "[22-1]": 0.0}, "highest_hop": 3, "migration_barrier_eV": {"r²SCAN": 2.12, "PBEsol": 2.05, "RPBE": 2.01}}, "lowest_route_along_[22-1]": {"hops_in_a_repeat": 21, "repeat_A": {"[1-10]": 2.23, "[22-1]": 4.73}, "highest_hop": 4, "migration_barrier_eV": {"r²SCAN": 2.18, "PBEsol": 2.11, "RPBE": 2.06}}}, {"defect": "Ta as an interstitial, or on a site beside an interstitial Mo atom", "searched": {"PET-MAD": {"starts": 189, "forms": 108, "paths": 2371}, "r²SCAN": {"forms": 22, "paths": 16, "further_tops_looked_at": 34}}, "forms": [{"form": "A", "Ta": {"height_A": 0.11, "neighbours_A": {"Mo": [2.75, 3.04, 3.09, 3.09, 3.11, 3.11, 3.11, 3.12, 3.12, 3.22, 3.22, 3.24, 3.25, 3.36, 3.36, 3.36, 3.37, 3.7, 3.75]}, "next_atom_beyond_those_A": 4.72, "Voronoi_volume_A3": 20.0, "from_the_nearest_Mo_site_A": 0.19, "Bader_charge_e": 0.92}, "Mo_atom_farthest_off_a_site": {"height_A": 0.07, "neighbours_A": {"Mo": [2.42, 2.53, 2.56, 2.56, 2.72, 2.76, 2.78]}, "next_atom_beyond_those_A": 3.24, "Voronoi_volume_A3": 15.9, "from_the_nearest_Mo_site_A": 1.24}, "Ta_to_that_A": 3.24, "host_atoms_well_off_their_sites": 2, "over_the_lowest_form_eV": {"r²SCAN": 0.0}}, {"form": "B", "Ta": {"height_A": 0.1, "neighbours_A": {"Mo": [2.75, 3.06, 3.07, 3.1, 3.1, 3.1, 3.1, 3.11, 3.12, 3.21, 3.23, 3.25, 3.25, 3.35, 3.35, 3.38, 3.38, 3.72, 3.73]}, "next_atom_beyond_those_A": 4.72, "Voronoi_volume_A3": 20.0, "from_the_nearest_Mo_site_A": 0.21, "Bader_charge_e": 0.92}, "Mo_atom_farthest_off_a_site": {"height_A": 0.13, "neighbours_A": {"Mo": [2.42, 2.52, 2.56, 2.57, 2.74, 2.74, 2.78]}, "next_atom_beyond_those_A": 3.25, "Voronoi_volume_A3": 15.9, "from_the_nearest_Mo_site_A": 1.23}, "Ta_to_that_A": 3.25, "host_atoms_well_off_their_sites": 2, "over_the_lowest_form_eV": {"r²SCAN": 0.02}}, {"form": "C", "Ta": {"height_A": 0.1, "neighbours_A": {"Mo": [2.75, 3.05, 3.08, 3.09, 3.1, 3.1, 3.11, 3.11, 3.11, 3.21, 3.22, 3.25, 3.25, 3.34, 3.36, 3.36, 3.37, 3.71, 3.74]}, "next_atom_beyond_those_A": 4.72, "Voronoi_volume_A3": 20.0, "from_the_nearest_Mo_site_A": 0.2, "Bader_charge_e": 0.92}, "Mo_atom_farthest_off_a_site": {"height_A": 0.03, "neighbours_A": {"Mo": [2.41, 2.52, 2.55, 2.58, 2.72, 2.77, 2.77]}, "next_atom_beyond_those_A": 3.24, "Voronoi_volume_A3": 15.9, "from_the_nearest_Mo_site_A": 1.24}, "Ta_to_that_A": 3.25, "host_atoms_well_off_their_sites": 2, "over_the_lowest_form_eV": {"r²SCAN": 0.03}}, {"form": "D", "Ta": {"height_A": 1.26, "neighbours_A": {"Mo": [2.48, 2.59, 2.62, 2.69, 2.69, 2.7, 2.71, 2.99, 3.09, 3.09, 3.21]}, "next_atom_beyond_those_A": 3.65, "Voronoi_volume_A3": 15.6, "from_the_nearest_Mo_site_A": 1.17, "Bader_charge_e": 0.36}, "Mo_atom_farthest_off_a_site": {"height_A": 0.4, "neighbours_A": {"Mo": [2.38, 2.48, 2.66, 2.66, 2.75, 2.89, 3.0, 3.01], "Ta": [2.59]}, "next_atom_beyond_those_A": 3.2, "Voronoi_volume_A3": 15.3, "from_the_nearest_Mo_site_A": 1.53}, "Ta_to_that_A": 2.59, "host_atoms_well_off_their_sites": 1, "over_the_lowest_form_eV": {"r²SCAN": 1.26}}, {"form": "E", "Ta": {"height_A": 0.79, "neighbours_A": {"Mo": [2.41, 2.56, 2.59, 2.75, 2.76, 2.92, 2.97, 2.98, 3.0, 3.01, 3.08]}, "next_atom_beyond_those_A": 3.56, "Voronoi_volume_A3": 15.9, "from_the_nearest_Mo_site_A": 1.4, "Bader_charge_e": 0.39}, "host_atoms_well_off_their_sites": 2, "over_the_lowest_form_eV": {"r²SCAN": 1.3}}, {"form": "F", "Ta": {"height_A": 1.02, "neighbours_A": {"Mo": [2.32, 2.58, 2.58, 2.63, 2.67, 2.71, 2.97, 3.03]}, "next_atom_beyond_those_A": 3.09, "Voronoi_volume_A3": 15.6, "from_the_nearest_Mo_site_A": 1.34, "Bader_charge_e": 0.43}, "host_atoms_well_off_their_sites": 1, "over_the_lowest_form_eV": {"r²SCAN": 1.79}}], "lowest_form_over_the_lowest_state_of_Ta_here_eV": {"r²SCAN": 1.48, "PBEsol": 1.38, "RPBE": 1.3}, "main_hops": [{"hop": 1, "between_forms": ["one that isn't listed", "one that isn't listed"], "atoms_that_move_A": [["Mo", 2.51], ["Mo", 1.19], ["Ta", 0.92], ["Mo", 0.91]], "Ta_at_the_top": {"height_A": 1.21, "neighbours_A": {"Mo": [2.32, 2.57, 2.58, 2.63, 2.67, 2.7, 2.93, 3.04]}, "next_atom_beyond_those_A": 3.13, "Voronoi_volume_A3": 15.6, "Bader_charge_e": 0.43}, "top_over_the_lowest_form_eV": {"r²SCAN": 1.87}}, {"hop": 2, "between_forms": ["A", "E"], "atoms_that_move_A": [["Mo", 3.1], ["Ta", 2.49], ["Mo", 1.42], ["Mo", 1.26], ["Mo", 0.95]], "Ta_at_the_top": {"height_A": 0.23, "neighbours_A": {"Mo": [2.45, 2.48, 2.48, 2.65, 2.66, 2.73, 2.83, 2.86]}, "next_atom_beyond_those_A": 3.27, "Voronoi_volume_A3": 15.4, "Bader_charge_e": 0.26}, "top_over_its_two_ends_eV": {"r²SCAN": [1.94, 0.64]}, "top_over_the_lowest_form_eV": {"r²SCAN": 1.94}}, {"hop": 3, "between_forms": ["D", "F"], "atoms_that_move_A": [["Mo", 1.42], ["Ta", 1.34]], "Ta_at_the_top": {"height_A": 1.1, "neighbours_A": {"Mo": [2.39, 2.55, 2.6, 2.62, 2.69, 2.74, 2.88, 2.9]}, "next_atom_beyond_those_A": 3.21, "Voronoi_volume_A3": 15.8, "Bader_charge_e": 0.42}, "top_over_its_two_ends_eV": {"r²SCAN": [0.82, 0.29]}, "top_over_the_lowest_form_eV": {"r²SCAN": 2.08}}], "lowest_route_along_[1-10]": {"hops_in_a_repeat": 6, "repeat_A": {"[1-10]": 4.46, "[22-1]": 0.0}, "highest_hop": 2, "migration_barrier_eV": {"r²SCAN": 1.94, "PBEsol": 1.9, "RPBE": 1.89}}, "lowest_route_along_[22-1]": {"hops_in_a_repeat": 7, "repeat_A": {"[1-10]": 2.23, "[22-1]": 4.73}, "highest_hop": 3, "migration_barrier_eV": {"r²SCAN": 2.08, "PBEsol": 2.09, "RPBE": 2.09}}}], "result": {"in the perfect crystal": {"carried_in_r²SCAN_by": "Ta in place of Mo, with one Mo vacancy", "activation_energy_eV": {"r²SCAN": 4.49, "PBEsol": 4.29, "RPBE": 4.02}}, "along [1-10]": {"carried_in_r²SCAN_by": "Ta as an interstitial, or on a site beside an interstitial Mo atom", "activation_energy_eV": {"r²SCAN": 3.42, "PBEsol": 3.29, "RPBE": 3.18}}, "along [22-1]": {"carried_in_r²SCAN_by": "Ta as an interstitial, or on a site beside an interstitial Mo atom", "activation_energy_eV": {"r²SCAN": 3.56, "PBEsol": 3.47, "RPBE": 3.38}}, "segregation_energy_eV_negative_if_bound": {"r²SCAN": -0.4, "PBEsol": -0.41, "RPBE": -0.39}, "easiest_top_over_the_lowest_state_in_the_perfect_crystal_eV": {"r²SCAN": 3.02, "PBEsol": 2.87, "RPBE": 2.79}, "easiest_direction_less_the_perfect_crystal_eV": {"r²SCAN": -1.07, "PBEsol": -1.01, "RPBE": -0.83}, "agreement": "The methods agree on the sign. In r²SCAN, PBEsol and RPBE the activation energy is lower along the boundary. They span 0.24 eV, or 22% of the largest.", "with_the_segregation_energy_counted": {"about": "That difference plus the segregation energy is the change in the activation energy of the flux of Ta, while it's dilute and in equilibrium with the perfect crystal. A strongly bound one soon fills its sites, and then gains less.", "easiest_direction_less_the_perfect_crystal_eV": {"r²SCAN": -1.47, "PBEsol": -1.42, "RPBE": -1.22}, "agreement": "The methods agree on the sign. In r²SCAN, PBEsol and RPBE that flux has a lower activation energy along the boundary. They span 0.25 eV, or 17% of the largest."}, "log10_rates": {"about": "The common logarithm of (kT/h) exp(−E/kT), per second, with that activation energy as E. The prefactor is assumed, and entropies and correlation are left out, so it may be off by a few powers of ten.", "at_100_C": {"easiest direction": {"r²SCAN": -33.3, "PBEsol": -31.5, "RPBE": -30.1, "spread": 3.2}, "perfect crystal": {"r²SCAN": -47.8, "PBEsol": -45.1, "RPBE": -41.4, "spread": 6.4}}, "at_400_C": {"easiest direction": {"r²SCAN": -12.5, "PBEsol": -11.5, "RPBE": -10.7, "spread": 1.8}, "perfect crystal": {"r²SCAN": -20.5, "PBEsol": -19.0, "RPBE": -17.0, "spread": 3.5}}}}, "structures": {"of": "Ta as an interstitial, or on a site beside an interstitial Mo atom, at the boundary, relaxed in r²SCAN", "cell_A": [[8.9117, 0.0, 0.0], [0.0, 9.4523, 0.0], [0.0, 0.0, 27.2938]], "boundary_at_z_A": 13.65, "symbols": "Mo Mo Mo Mo Mo Mo Mo Mo Mo Mo Mo Mo Mo Mo Mo Mo Mo Mo Mo Mo Mo Mo Mo Mo Mo Mo Mo Mo Mo Mo Mo Mo Mo Mo Mo Mo Mo Mo Mo Mo Mo Mo Mo Mo Mo Mo Mo Mo Mo Mo Mo Mo Mo Mo Mo Mo Mo Mo Mo Mo Mo Mo Mo Mo Mo Mo Mo Mo Mo Mo Mo Mo Mo Mo Mo Mo Mo Mo Mo Mo Mo Mo Mo Mo Mo Mo Mo Mo Mo Mo Mo Mo Mo Mo Mo Mo Mo Mo Mo Mo Mo Mo Mo Mo Mo Mo Mo Mo Mo Mo Mo Mo Mo Mo Mo Mo Mo Mo Mo Mo Mo Mo Mo Mo Mo Mo Mo Mo Mo Mo Mo Mo Mo Mo Mo Mo Mo Mo Mo Mo Mo Mo Mo Mo Ta", "lowest_form_A": [[1.11, 3.7, 0.08], [1.11, 1.07, 0.3], [-1.11, 3.19, 1.47], [3.34, 0.53, 25.36], [-1.11, 3.08, 26.03], [5.57, 3.7, 0.08], [5.57, 1.07, 0.3], [3.34, 3.19, 1.47], [7.8, 0.53, 25.36], [3.34, 3.08, 26.03], [3.34, 8.43, 0.08], [3.34, 5.8, 0.3], [1.11, 7.92, 1.47], [5.57, 5.26, 25.36], [1.11, 7.8, 26.03], [7.8, 8.43, 0.08], [7.8, 5.8, 0.3], [5.57, 7.92, 1.47], [10.03, 5.26, 25.36], [5.57, 7.8, 26.03], [3.34, 0.62, 2.08], [1.12, 2.65, 2.84], [1.12, 0.06, 3.54], [3.34, 2.12, 4.32], [1.12, 4.24, 5.02], [1.12, 1.61, 5.78], [-1.12, 3.72, 6.49], [3.35, 1.07, 7.28], [1.12, 3.18, 7.96], [1.11, 0.56, 8.72], [-1.11, 2.65, 9.44], [3.36, 0.0, 10.21], [1.12, 2.12, 10.92], [-1.0, 4.22, 11.54], [3.28, 1.5, 12.32], [1.12, 0.88, 13.71], [3.28, 1.49, 15.18], [-1.01, 4.16, 15.93], [1.11, 2.06, 16.57], [1.11, 4.69, 17.3], [-1.12, 2.58, 18.06], [1.11, 0.47, 18.75], [1.11, 3.09, 19.52], [3.35, 0.99, 20.21], [-1.12, 3.63, 21.01], [1.11, 1.52, 21.71], [1.11, 4.14, 22.46], [3.34, 2.02, 23.17], [-1.11, 4.68, 23.96], [1.11, 2.56, 24.66], [7.8, 0.62, 2.08], [5.57, 2.65, 2.85], [5.57, 0.05, 3.54], [7.8, 2.12, 4.32], [5.57, 4.24, 5.02], [5.57, 1.61, 5.79], [3.34, 3.72, 6.49], [7.8, 1.07, 7.28], [5.57, 3.18, 7.99], [5.57, 0.56, 8.76], [3.34, 2.65, 9.44], [7.79, 0.0, 10.21], [5.57, 2.15, 11.0], [3.23, 4.22, 11.54], [7.86, 1.5, 12.32], [5.57, 1.07, 13.72], [4.36, 3.57, 13.72], [7.86, 1.49, 15.18], [3.24, 4.16, 15.93], [5.57, 2.1, 16.48], [5.57, 4.67, 17.26], [3.34, 2.58, 18.06], [5.57, 0.48, 18.72], [5.57, 3.1, 19.49], [7.79, 0.99, 20.21], [3.34, 3.63, 21.01], [5.57, 1.52, 21.7], [5.57, 4.14, 22.45], [7.8, 2.02, 23.17], [3.34, 4.68, 23.96], [5.57, 2.56, 24.66], [5.57, 5.35, 2.07], [3.34, 7.38, 2.84], [3.34, 4.78, 3.54], [5.57, 6.84, 4.33], [3.34, 8.97, 5.03], [3.34, 6.34, 5.78], [1.12, 8.45, 6.48], [5.57, 5.8, 7.28], [3.35, 7.91, 7.99], [3.35, 5.29, 8.71], [1.12, 7.41, 9.43], [5.57, 4.74, 10.25], [3.35, 6.88, 10.95], [1.12, 8.88, 11.62], [5.57, 6.31, 12.36], [3.27, 5.88, 13.74], [3.38, 8.4, 14.02], [5.57, 6.21, 15.13], [1.11, 8.82, 15.84], [3.35, 6.8, 16.56], [3.35, 9.39, 17.26], [1.11, 7.33, 18.06], [3.34, 5.21, 18.78], [3.35, 7.83, 19.5], [5.57, 5.72, 20.21], [1.11, 8.36, 21.0], [3.34, 6.25, 21.72], [3.34, 8.87, 22.45], [5.57, 6.75, 23.17], [1.11, 9.41, 23.96], [3.34, 7.28, 24.67], [10.03, 5.35, 2.07], [7.8, 7.38, 2.84], [7.8, 4.78, 3.54], [10.03, 6.85, 4.32], [7.8, 8.97, 5.02], [7.8, 6.34, 5.77], [5.57, 8.44, 6.5], [10.03, 5.81, 7.26], [7.79, 7.91, 7.99], [7.79, 5.29, 8.71], [5.57, 7.4, 9.47], [10.03, 4.76, 10.18], [7.79, 6.88, 10.95], [5.57, 8.89, 11.72], [10.03, 6.39, 12.33], [7.87, 5.88, 13.74], [7.76, 8.4, 14.03], [10.02, 6.32, 15.17], [5.57, 8.83, 15.74], [7.79, 6.8, 16.56], [7.78, 9.39, 17.26], [5.57, 7.32, 18.02], [7.8, 5.21, 18.78], [7.79, 7.83, 19.5], [10.02, 5.72, 20.23], [5.57, 8.36, 20.99], [7.8, 6.25, 21.72], [7.8, 8.87, 22.45], [10.03, 6.75, 23.17], [5.57, 9.41, 23.95], [7.8, 7.28, 24.67], [-2.13, 3.57, 13.71], [1.11, 3.63, 13.76]], "top_of_the_easiest_route_A": [[1.11, 3.7, 0.08], [1.11, 1.07, 0.3], [-1.11, 3.19, 1.47], [3.34, 0.53, 25.36], [-1.11, 3.08, 26.03], [5.57, 3.7, 0.08], [5.57, 1.07, 0.3], [3.34, 3.19, 1.47], [7.8, 0.53, 25.36], [3.34, 3.08, 26.03], [3.34, 8.43, 0.08], [3.34, 5.8, 0.3], [1.11, 7.92, 1.47], [5.57, 5.26, 25.36], [1.11, 7.8, 26.03], [7.8, 8.43, 0.08], [7.8, 5.8, 0.3], [5.57, 7.92, 1.47], [10.03, 5.26, 25.36], [5.57, 7.8, 26.03], [3.34, 0.62, 2.07], [1.12, 2.65, 2.84], [1.12, 0.04, 3.54], [3.35, 2.11, 4.32], [1.12, 4.23, 5.02], [1.12, 1.59, 5.78], [-1.1, 3.7, 6.49], [3.35, 1.06, 7.26], [1.13, 3.16, 7.98], [1.12, 0.54, 8.75], [-1.1, 2.64, 9.44], [3.36, -0.05, 10.17], [1.13, 2.13, 10.97], [-1.15, 4.19, 11.63], [3.4, 1.37, 12.2], [1.08, 0.99, 13.75], [3.36, 1.1, 15.29], [-1.19, 4.19, 15.86], [1.1, 2.1, 16.51], [1.08, 4.7, 17.25], [-1.13, 2.62, 18.03], [1.08, 0.5, 18.76], [1.1, 3.12, 19.5], [3.33, 1.01, 20.24], [-1.12, 3.65, 21.0], [1.1, 1.54, 21.71], [1.11, 4.15, 22.45], [3.34, 2.03, 23.18], [-1.12, 4.69, 23.95], [1.11, 2.56, 24.66], [7.8, 0.62, 2.07], [5.58, 2.65, 2.84], [5.58, 0.05, 3.54], [7.81, 2.11, 4.32], [5.58, 4.23, 5.01], [5.58, 1.59, 5.78], [3.35, 3.7, 6.49], [7.81, 1.06, 7.27], [5.58, 3.16, 7.96], [5.59, 0.52, 8.74], [3.36, 2.62, 9.43], [7.82, -0.01, 10.23], [5.61, 2.11, 10.9], [3.41, 4.24, 11.52], [7.8, 1.56, 12.34], [5.55, 1.11, 13.76], [5.71, 3.71, 13.37], [7.76, 1.6, 15.13], [3.38, 4.23, 16.05], [5.55, 2.09, 16.55], [5.58, 4.72, 17.3], [3.33, 2.58, 18.06], [5.58, 0.5, 18.76], [5.56, 3.12, 19.52], [7.79, 1.01, 20.21], [3.33, 3.64, 21.0], [5.57, 1.53, 21.71], [5.56, 4.15, 22.46], [7.79, 2.03, 23.17], [3.34, 4.69, 23.95], [5.57, 2.56, 24.67], [5.57, 5.34, 2.07], [3.35, 7.37, 2.84], [3.35, 4.77, 3.54], [5.58, 6.84, 4.32], [3.35, 8.96, 5.01], [3.35, 6.32, 5.77], [1.12, 8.43, 6.49], [5.59, 5.78, 7.26], [3.35, 7.89, 7.96], [3.35, 5.27, 8.7], [1.13, 7.37, 9.44], [5.6, 4.74, 10.19], [3.35, 6.85, 10.92], [1.11, 8.85, 11.69], [5.56, 6.33, 12.34], [3.32, 5.8, 13.74], [3.34, 8.3, 13.4], [5.53, 6.34, 15.14], [1.04, 8.85, 15.81], [3.33, 6.88, 16.53], [3.32, 9.36, 17.4], [1.09, 7.34, 18.04], [3.33, 5.23, 18.78], [3.33, 7.83, 19.53], [5.56, 5.73, 20.22], [1.1, 8.37, 21.01], [3.33, 6.26, 21.72], [3.34, 8.88, 22.46], [5.57, 6.76, 23.17], [1.11, 9.41, 23.96], [3.34, 7.28, 24.67], [10.03, 5.34, 2.07], [7.8, 7.37, 2.84], [7.8, 4.77, 3.54], [10.03, 6.84, 4.32], [7.81, 8.96, 5.02], [7.81, 6.32, 5.77], [5.58, 8.43, 6.49], [10.03, 5.78, 7.27], [7.81, 7.89, 7.98], [7.82, 5.26, 8.72], [5.59, 7.37, 9.44], [10.03, 4.72, 10.22], [7.81, 6.84, 10.93], [5.61, 8.87, 11.72], [10.03, 6.31, 12.33], [7.77, 5.87, 13.75], [7.79, 8.44, 13.52], [10.0, 6.34, 15.14], [5.63, 8.85, 15.8], [7.78, 6.83, 16.53], [7.78, 9.43, 17.26], [5.56, 7.35, 18.04], [7.79, 5.23, 18.77], [7.79, 7.84, 19.5], [10.01, 5.73, 20.21], [5.56, 8.37, 21.01], [7.79, 6.26, 21.72], [7.79, 8.88, 22.45], [10.02, 6.76, 23.17], [5.57, 9.41, 23.96], [7.8, 7.29, 24.67], [0.39, 3.73, 13.74], [2.96, 3.1, 13.88]]}, "notes_on_the_results": {"doubts": ["For Ta as an interstitial, or on a site beside an interstitial Mo atom, at the boundary: its highest hop along [1-10] moves 5 atoms at once, by 9.2 Å in all, in a cell only 8.9 Å wide, so its barrier may depend on that width."]}, "run_times": ["search for forms and paths on the learned potential PET-MAD, 29 runs (127 to 145 atoms): 3 to 3,267 s each on 8 vCPUs (AMD EPYC, Intel Xeon).", "search for forms and paths on the learned potential PET-MAD, 2 runs (143 to 145 atoms): 2,124 to 5,381 s each on 16 vCPUs (AMD EPYC).", "force constants on the learned potential PET-MAD, from which DFT's optimiser starts, 23 runs (143 to 145 atoms): 39 to 224 s each on 8 vCPUs (AMD EPYC, Intel Xeon).", "r²SCAN relaxations of forms, paths and saddles in the DFT code, 30 runs (143 to 145 atoms): 18 to 201 s each on one H100.", "r²SCAN single point, with a search for lower electronic states, in the DFT code, 27 runs (127 to 145 atoms): 33 to 63 s each on one H100.", "PBEsol stresses of the perfect crystal, for its lattice, in the DFT code (1 atoms): 5 s on 16 vCPUs (AMD EPYC).", "PBEsol single point, with a search for lower electronic states, in the DFT code, 14 runs (127 to 145 atoms): 21 to 37 s each on one H100.", "RPBE stresses of the perfect crystal, for its lattice, in the DFT code (1 atoms): 4 s on 16 vCPUs (AMD EPYC).", "RPBE single point, with a search for lower electronic states, in the DFT code, 14 runs (127 to 145 atoms): 17 to 33 s each on one H100.", "r²SCAN single point, with a search for lower electronic states, in the DFT code (144 atoms): 53 s on one H200.", "PBEsol single point, with a search for lower electronic states, in the DFT code (144 atoms): 33 s on one H200.", "RPBE single point, with a search for lower electronic states, in the DFT code (144 atoms): 27 s on one H200.", "r²SCAN relaxations of forms, paths and saddles in the DFT code, 8 runs (127 to 128 atoms): 218 to 1,618 s each on 8 vCPUs (AMD EPYC, AMD EPYC 9755, Intel Xeon 6975P-C).", "r²SCAN single point, with a search for lower electronic states, in the DFT code (128 atoms): 265 s on 16 vCPUs (AMD EPYC).", "PBEsol single point, with a search for lower electronic states, in the DFT code (128 atoms): 143 s on 16 vCPUs (AMD EPYC).", "RPBE single point, with a search for lower electronic states, in the DFT code (128 atoms): 108 s on 16 vCPUs (AMD EPYC)."]}